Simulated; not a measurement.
{"series": "Selective deposition: Hf(NMe₂)₄ [tetrakis(dimethylamido)hafnium] on a layer of SiMe₂(nOct)(NMe₂) [(dimethylamino)dimethyl(octyl)silane] on each surface", "what_changes": "the surface", "about": "These values are gathered from the members' own records, and the series may have further members that aren't given here. A pair of members is compared in the methods that have both. The methods disagree on it if two put it in opposite orders, each by more than any stated margin, and it's otherwise too close to tell if one is within that margin. Signs are counted likewise. A percentage is null where the mean size is within the margin. Agreement between methods doesn't show that they're right.", "quantities": [{"quantity": "the whole precursor's adsorption energy on the full layer, in eV", "methods_and_checks": ["Plane-wave PAW DFT on slabs in the DFT code. Learned potentials proposed the structures, r²SCAN+rVV10 converged them, and any other method is a single point on those. Energies have no zero-point terms. Each member has the fastest of its searched reactions, by transition-state theory at 250 °C and 10 Pa, so the sort can change along the series. A product can fall back until its by-product leaves, or until a further step uses it up, which is assumed to take a second. An H atom that splits off an arriving molecule on a metal is assumed not to return. The layer is one packing in a small periodic cell, on an ideal slab, and a missing molecule repeats in every cell. A real layer has a range of gaps, and boundaries and dirt, and can spread aside to make room. A co-reactant can also change it, as by hydrolysing a silane's remaining ligands. So these numbers don't say whether a real film grows. No barrier in a layer has been checked against a measurement. Forty cases on layers were searched again, from another seed and with twice the effort. In r²SCAN+rVV10, 76 bound states moved by 0.06 eV on average (5% of the binding), and three were lower by 0.2 to 0.9 eV. 126 reactions' tops moved by 0.15 eV (13% of their mean distance from the gas's level): 12 were lower by 0.2 to 1.3 eV, and 14 higher by 0.2 to 1.0. So the fastest rate at 250 °C moved over a hundredfold on 17 of 75 faces. Both searches share their potentials and their rules for sites, and can miss the same path. These are calculated steps on ideal slabs, and no forecast of whether or where a film grows, even where the methods agree. A rule that we built on such steps called 22 of 50 published cases of selective deposition rightly (44%), where always saying “no selectivity” gets 25."], "members": [{"member": "amorphous HfO₂ with 6.7 OH per nm²", "r²SCAN+rVV10": -0.93, "rev-vdW-DF2": -0.89, "optB88-vdW": -1.37, "HSE06-D3(BJ)": -1.01, "ωB97M-V": -1.1}, {"member": "amorphous SiO₂ with 4.1 OH per nm²", "r²SCAN+rVV10": -1.02, "rev-vdW-DF2": -0.88, "optB88-vdW": -1.32, "HSE06-D3(BJ)": -1.0, "ωB97M-V": -1.16}, {"member": "bare Cu(111)", "r²SCAN+rVV10": -0.75, "rev-vdW-DF2": -0.68, "optB88-vdW": -1.0}, {"member": "bare W(110)", "r²SCAN+rVV10": -0.75, "rev-vdW-DF2": -0.69, "optB88-vdW": -1.08}], "agreement": {"margin": 0.1, "all methods": {"on_each_member's_sign": {"agree": 4, "disagree": 0}, "on_each_pair's_order": {"agree": 4, "disagree": 0, "too_close_to_tell": 2}}, "rev-vdW-DF2 against r²SCAN+rVV10": {"on_each_member's_sign": {"agree": 4, "disagree": 0}, "on_each_pair's_order": {"agree": 4, "disagree": 0, "too_close_to_tell": 2}, "mean_difference": 0.0775, "mean_absolute_difference_as_percent_of_the_mean_size": 9.0, "mean_absolute_difference_in_changes_between_members_as_percent_of_their_mean_size": 31.3}, "optB88-vdW against r²SCAN+rVV10": {"on_each_member's_sign": {"agree": 4, "disagree": 0}, "on_each_pair's_order": {"agree": 4, "disagree": 0, "too_close_to_tell": 2}, "mean_difference": -0.33, "mean_absolute_difference_as_percent_of_the_mean_size": 38.3, "mean_absolute_difference_in_changes_between_members_as_percent_of_their_mean_size": 60.6}, "HSE06-D3(BJ) against r²SCAN+rVV10": {"on_each_member's_sign": {"agree": 2, "disagree": 0}, "on_each_pair's_order": {"agree": 0, "disagree": 0, "too_close_to_tell": 1}, "mean_difference": -0.03, "mean_absolute_difference_as_percent_of_the_mean_size": 5.1, "mean_absolute_difference_in_changes_between_members_as_percent_of_their_mean_size": null}, "ωB97M-V against r²SCAN+rVV10": {"on_each_member's_sign": {"agree": 2, "disagree": 0}, "on_each_pair's_order": {"agree": 0, "disagree": 0, "too_close_to_tell": 1}, "mean_difference": -0.155, "mean_absolute_difference_as_percent_of_the_mean_size": 15.9, "mean_absolute_difference_in_changes_between_members_as_percent_of_their_mean_size": null}}}, {"quantity": "the energy of the fastest reaction's top on the full layer, from the reactants, in eV", "methods_and_checks": ["Plane-wave PAW DFT on slabs in the DFT code. Learned potentials proposed the structures, r²SCAN+rVV10 converged them, and any other method is a single point on those. Energies have no zero-point terms. Each member has the fastest of its searched reactions, by transition-state theory at 250 °C and 10 Pa, so the sort can change along the series. A product can fall back until its by-product leaves, or until a further step uses it up, which is assumed to take a second. An H atom that splits off an arriving molecule on a metal is assumed not to return. The layer is one packing in a small periodic cell, on an ideal slab, and a missing molecule repeats in every cell. A real layer has a range of gaps, and boundaries and dirt, and can spread aside to make room. A co-reactant can also change it, as by hydrolysing a silane's remaining ligands. So these numbers don't say whether a real film grows. No barrier in a layer has been checked against a measurement. Forty cases on layers were searched again, from another seed and with twice the effort. In r²SCAN+rVV10, 76 bound states moved by 0.06 eV on average (5% of the binding), and three were lower by 0.2 to 0.9 eV. 126 reactions' tops moved by 0.15 eV (13% of their mean distance from the gas's level): 12 were lower by 0.2 to 1.3 eV, and 14 higher by 0.2 to 1.0. So the fastest rate at 250 °C moved over a hundredfold on 17 of 75 faces. Both searches share their potentials and their rules for sites, and can miss the same path. These are calculated steps on ideal slabs, and no forecast of whether or where a film grows, even where the methods agree. A rule that we built on such steps called 22 of 50 published cases of selective deposition rightly (44%), where always saying “no selectivity” gets 25."], "members": [{"member": "amorphous HfO₂ with 6.7 OH per nm²", "note": "Hf(NMe₂)₄ → HfC₈H₂₄N₄(H)*, with what it took from the face in brackets. Its product has a HfC₈H₂₅N₄ with no bond to the face or the layer. Whether that would stay wasn't calculated. Somewhere on its path other bonds changed too, or an inhibitor was pushed up.", "r²SCAN+rVV10": 1.11, "rev-vdW-DF2": 1.57, "optB88-vdW": 0.99, "HSE06-D3(BJ)": 1.32, "ωB97M-V": 0.87}, {"member": "amorphous SiO₂ with 4.1 OH per nm²", "note": "O–H* + Hf(NMe₂)₄ → O–Hf(NMe₂)₃* + HNMe₂.", "r²SCAN+rVV10": 1.69, "rev-vdW-DF2": 2.06, "optB88-vdW": 1.44, "HSE06-D3(BJ)": 1.99, "ωB97M-V": 1.24}, {"member": "bare Cu(111)", "note": "Hf(NMe₂)₄ → C₈H₂₃HfN₄* + H*, by C–H scission. Somewhere on its path inhibitors have moved across the face, with no barrier calculated for that.", "r²SCAN+rVV10": 0.54, "rev-vdW-DF2": 0.64, "optB88-vdW": 0.28}, {"member": "bare W(110)", "note": "Hf(NMe₂)₄ → C₈H₂₃HfN₄* + H*, by C–H scission.", "r²SCAN+rVV10": 0.25, "rev-vdW-DF2": 0.4, "optB88-vdW": 0.07}], "agreement": {"margin": 0.1, "all methods": {"on_each_member's_sign": {"agree": 3, "disagree": 0, "too_close_to_tell": 1}, "on_each_pair's_order": {"agree": 6, "disagree": 0}}, "rev-vdW-DF2 against r²SCAN+rVV10": {"on_each_member's_sign": {"agree": 4, "disagree": 0}, "on_each_pair's_order": {"agree": 6, "disagree": 0}, "mean_difference": 0.27, "mean_absolute_difference_as_percent_of_the_mean_size": 30.1, "mean_absolute_difference_in_changes_between_members_as_percent_of_their_mean_size": 26.6}, "optB88-vdW against r²SCAN+rVV10": {"on_each_member's_sign": {"agree": 3, "disagree": 0, "too_close_to_tell": 1}, "on_each_pair's_order": {"agree": 6, "disagree": 0}, "mean_difference": -0.203, "mean_absolute_difference_as_percent_of_the_mean_size": 22.6, "mean_absolute_difference_in_changes_between_members_as_percent_of_their_mean_size": 10.0}, "HSE06-D3(BJ) against r²SCAN+rVV10": {"on_each_member's_sign": {"agree": 2, "disagree": 0}, "on_each_pair's_order": {"agree": 1, "disagree": 0}, "mean_difference": 0.255, "mean_absolute_difference_as_percent_of_the_mean_size": 18.2, "mean_absolute_difference_in_changes_between_members_as_percent_of_their_mean_size": 15.5}, "ωB97M-V against r²SCAN+rVV10": {"on_each_member's_sign": {"agree": 2, "disagree": 0}, "on_each_pair's_order": {"agree": 1, "disagree": 0}, "mean_difference": -0.345, "mean_absolute_difference_as_percent_of_the_mean_size": 24.6, "mean_absolute_difference_in_changes_between_members_as_percent_of_their_mean_size": 36.2}}}, {"quantity": "the whole precursor's adsorption energy on the layer with one molecule missing, in eV", "methods_and_checks": ["Plane-wave PAW DFT on slabs in the DFT code. Learned potentials proposed the structures, r²SCAN+rVV10 converged them, and any other method is a single point on those. Energies have no zero-point terms. Each member has the fastest of its searched reactions, by transition-state theory at 250 °C and 10 Pa, so the sort can change along the series. A product can fall back until its by-product leaves, or until a further step uses it up, which is assumed to take a second. An H atom that splits off an arriving molecule on a metal is assumed not to return. The layer is one packing in a small periodic cell, on an ideal slab, and a missing molecule repeats in every cell. A real layer has a range of gaps, and boundaries and dirt, and can spread aside to make room. A co-reactant can also change it, as by hydrolysing a silane's remaining ligands. So these numbers don't say whether a real film grows. No barrier in a layer has been checked against a measurement. Forty cases on layers were searched again, from another seed and with twice the effort. In r²SCAN+rVV10, 76 bound states moved by 0.06 eV on average (5% of the binding), and three were lower by 0.2 to 0.9 eV. 126 reactions' tops moved by 0.15 eV (13% of their mean distance from the gas's level): 12 were lower by 0.2 to 1.3 eV, and 14 higher by 0.2 to 1.0. So the fastest rate at 250 °C moved over a hundredfold on 17 of 75 faces. Both searches share their potentials and their rules for sites, and can miss the same path. These are calculated steps on ideal slabs, and no forecast of whether or where a film grows, even where the methods agree. A rule that we built on such steps called 22 of 50 published cases of selective deposition rightly (44%), where always saying “no selectivity” gets 25."], "members": [{"member": "amorphous HfO₂ with 6.7 OH per nm²", "r²SCAN+rVV10": -0.93, "rev-vdW-DF2": -0.87, "optB88-vdW": -1.27, "HSE06-D3(BJ)": -0.92, "ωB97M-V": -1.04}, {"member": "amorphous SiO₂ with 4.1 OH per nm²", "note": "The full layer's own pose binds less well without the missing molecule.", "r²SCAN+rVV10": -0.87, "rev-vdW-DF2": -0.76, "optB88-vdW": -1.16, "HSE06-D3(BJ)": -0.85, "ωB97M-V": -0.99}, {"member": "bare Cu(111)", "r²SCAN+rVV10": -1.58, "rev-vdW-DF2": -1.2, "optB88-vdW": -1.62}, {"member": "bare Ru(0001)", "r²SCAN+rVV10": -1.23, "rev-vdW-DF2": -1.04, "optB88-vdW": -1.28}, {"member": "bare W(110)", "r²SCAN+rVV10": -1.14, "rev-vdW-DF2": -1.0, "optB88-vdW": -1.33}], "agreement": {"margin": 0.1, "all methods": {"on_each_member's_sign": {"agree": 5, "disagree": 0}, "on_each_pair's_order": {"agree": 6, "disagree": 0, "too_close_to_tell": 4}}, "rev-vdW-DF2 against r²SCAN+rVV10": {"on_each_member's_sign": {"agree": 5, "disagree": 0}, "on_each_pair's_order": {"agree": 8, "disagree": 0, "too_close_to_tell": 2}, "mean_difference": 0.176, "mean_absolute_difference_as_percent_of_the_mean_size": 15.3, "mean_absolute_difference_in_changes_between_members_as_percent_of_their_mean_size": 41.9}, "optB88-vdW against r²SCAN+rVV10": {"on_each_member's_sign": {"agree": 5, "disagree": 0}, "on_each_pair's_order": {"agree": 6, "disagree": 0, "too_close_to_tell": 4}, "mean_difference": -0.182, "mean_absolute_difference_as_percent_of_the_mean_size": 15.8, "mean_absolute_difference_in_changes_between_members_as_percent_of_their_mean_size": 48.8}, "HSE06-D3(BJ) against r²SCAN+rVV10": {"on_each_member's_sign": {"agree": 2, "disagree": 0}, "on_each_pair's_order": {"agree": 0, "disagree": 0, "too_close_to_tell": 1}, "mean_difference": 0.015, "mean_absolute_difference_as_percent_of_the_mean_size": 1.7, "mean_absolute_difference_in_changes_between_members_as_percent_of_their_mean_size": null}, "ωB97M-V against r²SCAN+rVV10": {"on_each_member's_sign": {"agree": 2, "disagree": 0}, "on_each_pair's_order": {"agree": 0, "disagree": 0, "too_close_to_tell": 1}, "mean_difference": -0.115, "mean_absolute_difference_as_percent_of_the_mean_size": 12.8, "mean_absolute_difference_in_changes_between_members_as_percent_of_their_mean_size": null}}}, {"quantity": "the energy of the fastest reaction's top on the layer with one molecule missing, from the reactants, in eV", "methods_and_checks": ["Plane-wave PAW DFT on slabs in the DFT code. Learned potentials proposed the structures, r²SCAN+rVV10 converged them, and any other method is a single point on those. Energies have no zero-point terms. Each member has the fastest of its searched reactions, by transition-state theory at 250 °C and 10 Pa, so the sort can change along the series. A product can fall back until its by-product leaves, or until a further step uses it up, which is assumed to take a second. An H atom that splits off an arriving molecule on a metal is assumed not to return. The layer is one packing in a small periodic cell, on an ideal slab, and a missing molecule repeats in every cell. A real layer has a range of gaps, and boundaries and dirt, and can spread aside to make room. A co-reactant can also change it, as by hydrolysing a silane's remaining ligands. So these numbers don't say whether a real film grows. No barrier in a layer has been checked against a measurement. Forty cases on layers were searched again, from another seed and with twice the effort. In r²SCAN+rVV10, 76 bound states moved by 0.06 eV on average (5% of the binding), and three were lower by 0.2 to 0.9 eV. 126 reactions' tops moved by 0.15 eV (13% of their mean distance from the gas's level): 12 were lower by 0.2 to 1.3 eV, and 14 higher by 0.2 to 1.0. So the fastest rate at 250 °C moved over a hundredfold on 17 of 75 faces. Both searches share their potentials and their rules for sites, and can miss the same path. These are calculated steps on ideal slabs, and no forecast of whether or where a film grows, even where the methods agree. A rule that we built on such steps called 22 of 50 published cases of selective deposition rightly (44%), where always saying “no selectivity” gets 25."], "members": [{"member": "amorphous HfO₂ with 6.7 OH per nm²", "note": "O–H* + Hf(NMe₂)₄ → O–Hf(NMe₂)₃* + HNMe₂. Its top is a constrained structure, and no saddle.", "r²SCAN+rVV10": -0.52, "rev-vdW-DF2": -0.56, "optB88-vdW": -0.79, "HSE06-D3(BJ)": -0.53, "ωB97M-V": -0.57}, {"member": "amorphous SiO₂ with 4.1 OH per nm²", "note": "O–H* + Hf(NMe₂)₄ → O–Hf(NMe₂)₃* + HNMe₂.", "r²SCAN+rVV10": -0.22, "rev-vdW-DF2": 0.02, "optB88-vdW": -0.49, "HSE06-D3(BJ)": -0.09, "ωB97M-V": -0.38}, {"member": "bare Cu(111)", "note": "Hf(NMe₂)₄ → C₈H₂₃HfN₄* + H*, by C–H scission.", "r²SCAN+rVV10": -0.61, "rev-vdW-DF2": -0.44, "optB88-vdW": -0.79}, {"member": "bare Ru(0001)", "note": "Hf(NMe₂)₄ → C₈H₂₃HfN₄* + H*, by C–H scission. Somewhere on its path inhibitors have moved across the face, with no barrier calculated for that.", "r²SCAN+rVV10": -0.52, "rev-vdW-DF2": -0.31, "optB88-vdW": -0.47}, {"member": "bare W(110)", "note": "Hf(NMe₂)₄ → C₈H₂₃HfN₄* + H*, by C–H scission.", "r²SCAN+rVV10": -0.58, "rev-vdW-DF2": -0.44, "optB88-vdW": -0.7}], "agreement": {"margin": 0.1, "all methods": {"on_each_member's_sign": {"agree": 4, "disagree": 0, "too_close_to_tell": 1}, "on_each_pair's_order": {"agree": 3, "disagree": 0, "too_close_to_tell": 7}}, "rev-vdW-DF2 against r²SCAN+rVV10": {"on_each_member's_sign": {"agree": 4, "disagree": 0, "too_close_to_tell": 1}, "on_each_pair's_order": {"agree": 4, "disagree": 0, "too_close_to_tell": 6}, "mean_difference": 0.144, "mean_absolute_difference_as_percent_of_the_mean_size": 32.7, "mean_absolute_difference_in_changes_between_members_as_percent_of_their_mean_size": 75.0}, "optB88-vdW against r²SCAN+rVV10": {"on_each_member's_sign": {"agree": 5, "disagree": 0}, "on_each_pair's_order": {"agree": 3, "disagree": 0, "too_close_to_tell": 7}, "mean_difference": -0.158, "mean_absolute_difference_as_percent_of_the_mean_size": 36.3, "mean_absolute_difference_in_changes_between_members_as_percent_of_their_mean_size": 94.0}, "HSE06-D3(BJ) against r²SCAN+rVV10": {"on_each_member's_sign": {"agree": 1, "disagree": 0, "too_close_to_tell": 1}, "on_each_pair's_order": {"agree": 1, "disagree": 0}, "mean_difference": 0.06, "mean_absolute_difference_as_percent_of_the_mean_size": 18.9, "mean_absolute_difference_in_changes_between_members_as_percent_of_their_mean_size": 46.7}, "ωB97M-V against r²SCAN+rVV10": {"on_each_member's_sign": {"agree": 2, "disagree": 0}, "on_each_pair's_order": {"agree": 1, "disagree": 0}, "mean_difference": -0.105, "mean_absolute_difference_as_percent_of_the_mean_size": 28.4, "mean_absolute_difference_in_changes_between_members_as_percent_of_their_mean_size": 36.7}}}]}